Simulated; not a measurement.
{"property": "nucleation of a metal on a surface: a small cluster, flat against heaped", "metal": "Nb", "atoms": 3, "substrate": "Cu(111)", "series": ["Nb clusters on Cu(111), by the number of atoms", "Clusters of 3 atoms on Cu(111), by the metal", "Clusters of 3 Nb atoms, by the substrate"], "slab": "The slab was cut from the bulk crystal, and its lowest 32 atoms are held. Its cell has 64 atoms.", "method": "Plane-wave PAW DFT, with a dipole correction, a 3×3 k-mesh and 0.15 eV of Gaussian smearing, from which the energies are extrapolated to none. r²SCAN+rVV10 (cutoff 450 eV) chose the structures. RPBE (420 eV) and PBEsol (420 eV) relaxed those again wherever they give a value, with no wider search. Each of these has its own lattice constant. In the DFT code each final energy had a search for lower electronic states with collinear spins, which doesn't try every magnetic order. There is no spin–orbit, zero-point or thermal term, and no vibrations were calculated. The free atom is in each method's lowest state, which needn't be the real atom's.", "search": "The learned potentials PET-MAD-S v1.6.0 and PET-OMat-S v1.0.0 (with D3) relaxed 200 random, grown and altered starts, and any that split or came within 4.3 Å of its periodic image was dropped. r²SCAN+rVV10 at 450 eV on a 2×2 k-mesh shifted off Γ began to relax 6 of their low structures, and went on with 4, of which 2 had the full settings. A potential also chose some of the relaxations' steps, but every structure here ends on DFT's own forces (at most 0.06 eV/Å, or 0.08 in the other relaxed methods).", "definitions": "A cluster is heaped if an atom sits on top of others, or stands over 1.2 Å above one and clearly further from the slab, so an upright one counts. Any other is called flat, and can be tilted, puckered or even three-dimensional. Either may be a saddle. One under which a bond of the slab has parted counts apart, as reacted. Reactions, alloying and defects weren't searched for. But for their difference, the energies are of the lower of flat and heaped, and a positive binding is a gain.", "known_errors": "This method missed our own marks against measurements. In r²SCAN+rVV10, dimers' binding on metals had a median error of 47% (0.09 eV; always guessing the measured median gives 34%), too strong in 6 of 14, with the right sign in 10 of 11 changes over 0.1 eV. Lone atoms' binding, nearly all on metals, had a median error of 26% (0.53 eV; always guessing the measured median gives 15%), too strong in 21 of 26, with the right sign in 48 of 62 changes over 0.1 eV. Whether the flat cluster of six is the lower gave the observed wetting in 50 of 59 pairs, and wrongly said 'wets' in 9 and 'does not wet' in 0, while guessing that metals alone are wetted gets 50. No nitride, silica or passivated face was among these. A search of twice the effort from another seed, on 25 random pairs of this sort, ended over 0.1 eV lower for 8 of 129 structures and as much higher for 1 (by at most 1.2 eV, or 11% of that one's binding against free atoms). It found 6 forms that the first hadn't, and missed 3. With a denser mesh (and a metal one layer thicker) or a wider sheet, the binding per atom of 12 clusters of four against free atoms moved by at most 0.09 eV (2%). Heaped less flat moved by at most 0.11 eV (10% of its mean size), but for one case whose new search missed the lowest heap, by 2.0 eV.", "doubts": ["Some of these results are doubtful; see the notes after them."], "energies_eV": {"binding per atom, against lone adatoms": {"r²SCAN+rVV10": 1.52, "RPBE": 1.68, "PBEsol": 1.89}, "binding of the last atom, against a lone adatom": {"r²SCAN+rVV10": 2.2, "RPBE": 2.37, "PBEsol": 2.63}, "energy per atom over the bulk metal": {"r²SCAN+rVV10": 1.82, "RPBE": 1.75, "PBEsol": 1.86}, "binding per atom, against free atoms": {"r²SCAN+rVV10": 4.94, "RPBE": 4.64, "PBEsol": 5.84}}, "agreement_on_the_sign": {"binding per atom, against lone adatoms": "all 3 methods agree"}, "forms_not_found": {"heaped": "The potentials' search gave no heaped structure, so DFT tried none."}, "structures_in_r²SCAN+rVV10": {"surface_cell_ang": [[10.07, 0.0], [5.04, 8.72]], "flat": {"shape": "planar", "raised_atoms": 0, "distances_between_neighbours_ang": [2.46, 2.46, 2.46], "each_atom's_nearest_in_the_slab_ang": ["Cu 2.61, Cu 2.61, Cu 2.67", "Cu 2.61, Cu 2.61, Cu 2.67", "Cu 2.61, Cu 2.61, Cu 2.67"], "heights_over_the_clean_slab's_highest_atom_but_H_ang": [2.14, 2.14, 2.14], "largest_move_of_a_slab_atom_but_H_ang": 0.07, "bader_charge_e": 1.19, "atoms'_Hirshfeld_moments_muB": [0.1, 0.1, 0.1], "moment_of_the_cell_muB": 0.3, "work_function_eV": 3.44, "binding_within_the_cluster_lifted_off_and_frozen_eV": 6.87, "binding_of_that_frozen_cluster_to_the_slab_eV": 7.97, "distance_to_its_periodic_image_ang": 7.6, "atoms_from_its_middle_ang": ["Nb 0.00 1.42 0.00", "Nb 1.23 -0.71 0.00", "Nb -1.23 -0.71 0.00"], "nearest_slab_atoms_ang": ["Cu 0.00 -1.49 -2.17", "Cu 1.29 0.75 -2.17", "Cu -1.29 0.75 -2.17", "Cu -2.56 -1.48 -2.19", "Cu 2.56 -1.48 -2.19", "Cu 0.00 2.96 -2.18"]}}, "lone_adatom": {"binding_against_the_free_atom_eV": {"r²SCAN+rVV10": 3.43, "RPBE": 2.96, "PBEsol": 3.95}, "in_r²SCAN+rVV10": {"each_atom's_nearest_in_the_slab_ang": ["Cu 2.52, Cu 2.52, Cu 2.52"], "heights_over_the_clean_slab's_highest_atom_but_H_ang": [1.97], "largest_move_of_a_slab_atom_but_H_ang": 0.08, "bader_charge_e": 0.65, "atoms'_Hirshfeld_moments_muB": [2.9], "moment_of_the_cell_muB": 3.6, "work_function_eV": 3.87}}, "free_atom's_unpaired_electrons": {"r²SCAN+rVV10": 5.0, "RPBE": 5.0, "PBEsol": 5.0}, "bulk_metal_cohesive_energy_eV": {"r²SCAN+rVV10": 6.76, "RPBE": 6.39, "PBEsol": 7.7}, "clean_slab_in_r²SCAN+rVV10": {"work_function_eV": 4.93}, "other_runs": "Those of the lone adatom, the clean slab and the other references are in this pair's record of two atoms, and each smaller cluster's in its own.", "notes_on_the_results": {"doubts": ["The program questioned the state or energy of the free atom in PBEsol (fractionally_occupied_shell)."]}, "run_times": ["search for a cluster's structures on the learned potential PET-MAD-S v1.6.0 (67 atoms): 448 s on 8 vCPUs (Intel Xeon).", "search for a cluster's structures on the learned potential PET-OMat-S v1.0.0 (67 atoms): 238 s on 8 vCPUs (AMD EPYC).", "r²SCAN+rVV10 points of a first look at a cluster (first steps chosen on PET-MAD-S v1.6.0, corrected to them), in the DFT code, 3 runs (67 atoms): 59 to 66 s each on 8 vCPUs (AMD EPYC).", "r²SCAN+rVV10 points of a first look at a cluster (first steps chosen on PET-OMat-S v1.0.0, corrected to them), in the DFT code, 3 runs (67 atoms): 59 to 62 s each on 8 vCPUs (AMD EPYC).", "r²SCAN+rVV10 points that relax a cluster, with the search for lower states (first steps chosen on PET-MAD-S v1.6.0, corrected to them), in the DFT code, 2 runs (67 atoms): 900 to 932 s each on 16 vCPUs (AMD EPYC).", "RPBE points that relax a cluster, with the search for lower states (first steps chosen on PET-MAD-S v1.6.0, corrected to them), in the DFT code (67 atoms): 333 s on 16 vCPUs (Intel Xeon).", "PBEsol points that relax a cluster, with the search for lower states (first steps chosen on PET-MAD-S v1.6.0, corrected to them), in the DFT code (67 atoms): 456 s on 16 vCPUs (Intel Xeon).", "r²SCAN+rVV10 single points of a cluster lifted off its slab, with the search for lower states, in the DFT code (3 atoms): 93 s on 8 vCPUs (AMD EPYC)."]}